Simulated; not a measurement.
{"formula": "SrLaNi2", "space_group": "Amm2", "property": "Bader charges", "method": {"name": "r²SCAN, with Bader's analysis of the density", "program": "our DFT code", "known_error": "In our tests on over 100 crystals, our DFT code's and VASP's mean charges of an element differed by 0.01 e in the median, and by about 0.3 e at most, in perchlorates, where our DFT code's match a calculation with all the electrons."}, "notes": ["A Bader charge is not an oxidation state: in a salt it's usually smaller, and in an alloy it also counts how the atoms share the space.", "Our own script averages the atoms' charges, and gives any maximum of the density on a bond between two like atoms of a non-metal or metalloid to those atoms.", "Electrons between the atoms, as in an electride, count as an atom's unless the density has a maximum there."], "structure": {"cell": {"a": 4.142, "b": 4.056, "c": 11.973}, "sites": [["Sr", "2a", 0, 0, 0], ["La", "2b", 0.5, 0, 0.2662], ["Ni", "2a", 0, 0, 0.7088], ["Ni", "2b", 0.5, 0, 0.6072]], "relaxed_in": "r²SCAN", "starting_structure": "a guess, made by putting other elements into a structure that a learned potential had relaxed, and scaling its cell"}, "values": {"mean_charges_e": {"Sr": 1.21, "La": 1.1, "Ni": -1.15}, "mean_basin_volumes_Å3": {"Sr": 22.1, "La": 27.7, "Ni": 25.4}}, "ground_state": {"method": "r²SCAN", "program": "our DFT code", "energy_above_hull_meV_per_atom": 115, "magnetic_order": "none"}, "run_times": {"this_property": ["Our DFT code, r²SCAN single point with Bader charges (4 atoms, 2,112 k-points): 68 s on 4 vCPUs (AMD EPYC)."]}}